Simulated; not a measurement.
{"formula": "Sr10N5Br4Cl", "space_group": "R-3m", "property": "Bader charges", "method": {"name": "r²SCAN, with Bader's analysis of the density", "program": "our DFT code", "known_error": "In our tests on over 100 crystals, our DFT code's and VASP's mean charges of an element differed by 0.01 e in the median, and by about 0.3 e at most, in perchlorates, where our DFT code's match a calculation with all the electrons."}, "notes": ["A Bader charge is not an oxidation state: in a salt it's usually smaller, and in an alloy it also counts how the atoms share the space.", "Our own script averages the atoms' charges, and gives any maximum of the density on a bond between two like atoms of a non-metal or metalloid to those atoms.", "The remaining notes are on the crystal's structure and ground state.", "The gap in r²SCAN is typically 20 to 30% too narrow, by our tests."], "structure": {"cell": {"a": 3.924, "c": 109.039}, "sites": [["Sr", "6c", 0, 0, 0.0551], ["Sr", "6c", 0, 0, 0.1468], ["Sr", "6c", 0, 0, 0.2538], ["Sr", "6c", 0, 0, 0.3456], ["Sr", "6c", 0, 0, 0.4557], ["N", "3a", 0, 0, 0], ["N", "6c", 0, 0, 0.1987], ["N", "6c", 0, 0, 0.4006], ["Br", "6c", 0, 0, 0.1009], ["Br", "6c", 0, 0, 0.2997], ["Cl", "3b", 0, 0, 0.5]], "relaxed_in": "r²SCAN", "starting_structure": "a guess, made by putting other elements into another crystal's structure, and relaxing or resizing it with learned potentials"}, "values": {"mean_charges_e": {"Sr": 1.43, "N": -2.02, "Br": -0.85, "Cl": -0.87}, "mean_basin_volumes_Å3": {"Sr": 19.2, "N": 23.1, "Br": 36.4, "Cl": 32.0}}, "ground_state": {"method": "r²SCAN", "program": "our DFT code", "energy_above_hull_meV_per_atom": 0, "magnetic_order": "none"}, "run_times": {"this_property": ["Our DFT code, r²SCAN single point with Bader charges (20 atoms, 100 k-points): 42 s on 4 vCPUs (Intel Xeon)."]}}